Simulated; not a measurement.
{"formula": "Mg2Zr3Pd3", "space_group": "P6_3/mcm", "property": "Bader charges", "method": {"name": "r²SCAN, with Bader's analysis of the density", "program": "our DFT code", "known_error": "In our tests on over 100 crystals, our DFT code's and VASP's mean charges of an element differed by 0.01 e in the median, and by about 0.3 e at most, in perchlorates, where our DFT code's match a calculation with all the electrons."}, "notes": ["A Bader charge is not an oxidation state: in a salt it's usually smaller, and in an alloy it also counts how the atoms share the space.", "Our own script averages the atoms' charges, and gives any maximum of the density on a bond between two like atoms of a non-metal or metalloid to those atoms.", "Electrons between the atoms, as in an electride, count as an atom's unless the density has a maximum there."], "structure": {"cell": {"a": 7.972, "c": 5.473}, "sites": [["Mg", "4d", "1/3", "2/3", 0], ["Zr", "6g", 0.2487, 0, 0.25], ["Pd", "6g", 0.6038, 0, 0.25]], "relaxed_in": "r²SCAN", "starting_structure": "a guess, made by putting other elements into another crystal's structure, and relaxing or resizing it with learned potentials"}, "values": {"mean_charges_e": {"Mg": 1.53, "Zr": 1.32, "Pd": -2.34}, "mean_basin_volumes_Å3": {"Mg": 5.9, "Zr": 17.1, "Pd": 29.1}}, "ground_state": {"method": "r²SCAN", "program": "our DFT code", "energy_above_hull_meV_per_atom": 2, "magnetic_order": "none"}, "run_times": {"this_property": ["Our DFT code, r²SCAN single point with Bader charges (16 atoms, 441 k-points): 49 s on 4 vCPUs (AMD EPYC)."]}}